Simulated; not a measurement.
{"reaction": "GaF3 + AlH3 → GaHF2 + AlH2F", "what": "Exchange of ligands in the gas: F on Ga changes places with H on the Al of AlH3.", "about": "One reaction of two uncharged molecules in the gas. The first is a precursor for atomic layer or chemical vapour deposition, a fragment of one or the product of its earlier exchanges, and the other a co-reactant, etchant, by-product or radical that it may meet. Such reactions run where doses overlap, and are only analogues of those on a surface. The reaction was listed by rule, so the same pair may react faster in another way, and its molecules may never have been made. Each is taken as a monomer, though some, such as BH3 and many of Al's, dimerise. Formulas show which atoms are joined, and no multiple bonds.", "method": {"program": "PySCF 2.15.1, in Gaussian basis sets with density fitting. Elements beyond Kr have scalar-relativistic core potentials, and lighter ones no relativity.", "search": "The learned potential OrbMol-v2 searched each molecule's shapes, conformers and spins. It sought the path from random guesses with the bonds half made, and by drawing the free molecules together, and followed each saddle down on both sides. Isomers of one complex are taken to interconvert freely.", "structures": "The lowest few forms of each molecule and the lowest path's saddles were relaxed in ωB97X-D3(BJ), in def2-TZVP with def2-SVP on C and H. So were that path's intermediates, and the reactants' complex and the deepest one where the potential binds them by over 34 kJ/mol, in one whole spin. That functional also gave the harmonic vibrations (by finite differences), the dipoles, the Mayer bond orders and the Hirshfeld charges, whose free atoms are spherical, spin-restricted Hartree–Fock ones.", "energies": "Single points on those structures in def2-TZVPD, with no counterpoise correction. ωB97M-V is the main method, and each molecule has the spin that is lowest in it. Open shells are unrestricted, and so is a singlet saddle, pair's complex or molecule with a partly filled d shell, where ωB97X-D3(BJ) finds that lower. Those states were tested for stability only in that functional, from which the others start. The d⁰ molecules of Cr, Ru and Os were tested too, unless a doubt says otherwise, but are taken as open shells only where all four functionals prefer that by 8 kJ/mol or more, since exact exchange favours it. Other singlet molecules are restricted and untested. r²SCAN has no exact exchange, and usually puts barriers too low. Spin–orbit coupling is left out, but for the levels of free O, OH and halogen atoms, which are from separate first-order PBE0 runs in our DFT code.", "CCSD(T)": "On restricted Hartree–Fock orbitals with a frozen core, in def2-TZVPP, plus MP2's change on going to def2-QZVPP. It isn't extrapolated to a complete basis. Transition metals' outer s and p shells, and the d shells of Ga to Br and In to I, are correlated in these valence bases with no counterpoise correction, which overbinds their saddles and complexes (by up to 26 kJ/mol, or 39%, in a few tests in MP2).", "thermal_terms": "Ideal gases at 1 bar, of rigid rotors with unscaled harmonic vibrations, each in one conformer. The entropy of modes under about 100 cm⁻¹ is damped by Grimme's formula. All the methods share these terms.", "rates": "Transition-state theory from the free reactants over each saddle, with Eckart's tunnelling. That is in series with their meeting, as hard spheres 5 Å across, and with the products' parting, by detailed balance with such a meeting (or for a single product, with its falling apart at kT/h). They're forward rates, in the limit of high pressure, with any complex in a steady state. An error of 10 kJ/mol changes one eightfold at 300 °C. The shared entropies' error can be tenfold too, and isn't in the spread."}, "known_errors": ["Against measurements on small molecules, ωB97M-V missed three of our five marks. Its reaction enthalpies are off by 7 kJ/mol on average (8%) in 27 cases with no transition metal, which passed, and by 20 (24%) in 14 with one, which missed. Its 16 rates of abstraction are off threefold on average, which passed. Its 12 other rates are off twentyfold, and their changes between like cases by 106%, which missed. The worst are its only two of transition metals: Ti(NMe2)4 with NH3 is ten million times too slow, for no known reason, and Fe(CO)4 with H2, which changes spin, 20,000 times too fast. Its 20 activation energies are off by 7 kJ/mol (42%), which missed. In that order CCSD(T), which lacks that Ti case, is off by 6%, 16%, elevenfold, eightfold and 21%. Four more cases have no calculated rate. Nearly all the rates are of silanes and germanes, and none is of Mo, W, Ru, Rh or Ir, nor of an exchange between centres, a silylation, an addition to an oxo or a transfer of O.", "In 47 random cases with a rate, most of them small, a separate search from other random starts gave one over ten times higher in 1 (2%), by 300,000 times, and over ten times lower in 2.", "DFT refines only the potential's lowest saddle for a stage, unless that fails. "], "molecules": {"GaF3": {"spin": "singlet", "reacting_bonds": ["Ga–F 1.73 Å, order 1.06"], "charges_e": ["Ga +0.83"], "dipole_D": 0.02, "symmetry_number": 6}, "AlH3": {"spin": "singlet", "reacting_bonds": ["Al–H 1.59 Å, order 0.95"], "charges_e": ["Al +0.49"], "dipole_D": 0.0, "symmetry_number": 6}, "GaHF2": {"spin": "singlet", "reacting_bonds": ["Ga–H 1.54 Å, order 0.97"], "charges_e": ["Ga +0.68"], "dipole_D": 2.55, "symmetry_number": 2}, "AlH2F": {"spin": "singlet", "reacting_bonds": ["Al–F 1.66 Å, order 1.08"], "charges_e": ["Al +0.61"], "dipole_D": 1.37, "symmetry_number": 2}}, "reaction_enthalpy_at_298_K_kJ_mol": {"ωB97M-V": -137.6, "PW6B95-D3(BJ)": -136.3, "PBE0-D3(BJ)": -133.3, "r²SCAN-D4": -135.9, "CCSD(T)": -136.0, "range": "4.3 kJ/mol, 3% of their mean size", "signs": "agree"}, "of_which_zero_point_kJ_mol": 3.8, "reaction_entropy_at_298_K_J_mol_K": 19.0, "ωB97M-V_reaction_free_energy_at_1_bar_kJ_mol": {"100 °C": -144.7, "200 °C": -146.6, "300 °C": -148.5, "400 °C": -150.3}, "paths": [{"whole_spin": "singlet", "tries": 64, "path": "The lowest found. A lower one may exist.", "stages": [{"no_barrier": "On the potential the free reactants can fall together into an intermediate with both the old and the new bonds with no barrier. ωB97X-D3(BJ) single points at 24 places on that approach, from +0 to -218 kJ/mol over those molecules in their lowest spins, show none over 4 kJ/mol, though one between two of them wouldn't show, and that functional and basis tend to bind more than ωB97M-V does."}, {"saddle_between": "an intermediate with both the old and the new bonds and the products' complex, by descents in DFT", "imaginary_mode_cm-1": "100i", "enthalpy_over_the_free_reactants_at_298_K_kJ_mol": {"ωB97M-V": -185.2, "PW6B95-D3(BJ)": -180.6, "PBE0-D3(BJ)": -178.5, "r²SCAN-D4": -187.1, "CCSD(T)": -185.7, "range": "8.6 kJ/mol, 5% of their mean size", "signs": "agree"}, "of_which_zero_point_kJ_mol": 7.8, "entropy_at_298_K_J_mol_K": -125.4, "parting": ["Ga–F 2.10 Å, order 0.26", "Al–H 3.13 Å, order 0.06"], "forming": ["Ga–H 1.56 Å, order 0.90", "Al–F 1.70 Å, order 0.87"], "charge_on_the_first_reactants_atoms_e": -0.29, "structure_Å": "Ga 0.00 0.00 0.00; F 0.49 -0.55 -1.59; F 0.01 -1.83 1.02; F 1.30 0.72 0.94; Al -0.98 -1.98 2.41; H -1.85 -3.28 2.42; H -0.83 -0.81 3.45; H -1.48 0.32 0.35"}], "lowest_complexes_found": [{"what": "the products' complex", "enthalpy_over_the_free_reactants_at_298_K_kJ_mol": {"ωB97M-V": -314.2, "PW6B95-D3(BJ)": -315.8, "PBE0-D3(BJ)": -312.5, "r²SCAN-D4": -325.0, "range": "12.5 kJ/mol, 4% of their mean size", "signs": "agree"}, "entropy_at_298_K_J_mol_K": -134.2, "parting": ["Ga–F 3.67 Å, order 0.00", "Al–H 3.81 Å, order 0.00"], "forming": ["Ga–H 1.54 Å, order 0.97", "Al–F 1.65 Å, order 1.10"], "other_bonds_between_the_two": ["Ga–Al 2.71 Å, order 0.19", "Ga–H 1.69 Å, order 0.54", "F–Al 1.77 Å, order 0.70"], "charge_on_the_first_reactants_atoms_e": -0.25}, {"what": "an intermediate with both the old and the new bonds", "enthalpy_over_the_free_reactants_at_298_K_kJ_mol": {"ωB97M-V": -196.2, "PW6B95-D3(BJ)": -198.2, "PBE0-D3(BJ)": -196.8, "r²SCAN-D4": -206.1, "range": "9.9 kJ/mol, 5% of their mean size", "signs": "agree"}, "entropy_at_298_K_J_mol_K": -137.0, "parting": ["Ga–F 1.97 Å, order 0.42", "Al–H 1.89 Å, order 0.35"], "forming": ["Ga–H 1.64 Å, order 0.59", "Al–F 1.78 Å, order 0.68"], "other_bonds_between_the_two": ["Ga–Al 2.72 Å, order 0.18"], "charge_on_the_first_reactants_atoms_e": -0.13}]}], "rates": {"°C": [100, 200, 300, 400], "log10_rate_constant_cm3_per_molecule_and_s": {"ωB97M-V": [-9.3, -9.3, -9.3, -9.2], "PW6B95-D3(BJ)": [-9.3, -9.3, -9.3, -9.2], "PBE0-D3(BJ)": [-9.3, -9.3, -9.3, -9.2], "r²SCAN-D4": [-9.3, -9.3, -9.3, -9.2], "CCSD(T)": [-9.3, -9.3, -9.3, -9.2], "range": [0.0, 0.0, 0.0, 0.0]}, "ωB97M-V_log10_chance_per_collision": [0.0, 0.0, 0.0, 0.0], "ωB97M-V_limited_at_300_°C_by": "the reactants' meeting, so this is only a ceiling, and the need to line up can make the real rate far lower", "ωB97M-V_tunnelling_factor_at_the_highest_saddle": [1.0, 1.0, 1.0, 1.0]}, "doubts": ["Some of these results are doubtful; see the notes after them."], "notes_on_the_results": {"doubts": ["Its highest saddle lies below the free reactants in electronic energy, where transition-state theory overstates the rate.", "At 100 °C and 1 bar a complex's free energy in ωB97M-V is 119 kJ/mol under both the free reactants' and the products'. So once collisions have cooled it the pair can be held there, and the products may come far more slowly than this rate, which counts only free reactants."]}, "run_times": ["search over shapes, conformers and spins, with the learned potential OrbMol-v2, 4 runs (4 atoms): 10 to 18 s each on 4 vCPUs (AMD EPYC, Intel Xeon).", "ωB97X-D3(BJ) relaxations and vibrations, and single points in four functionals, in PySCF, 4 runs (4 atoms): 15 to 86 s each on 4 vCPUs (AMD EPYC, Intel Xeon).", "search for a reaction's path, with the learned potential OrbMol-v2 (8 atoms): 116 s on 16 vCPUs (AMD EPYC).", "ωB97X-D3(BJ) single points along a path, in PySCF (8 atoms): 97 s on 8 vCPUs (AMD EPYC).", "ωB97X-D3(BJ) saddle search and vibrations, and single points in four functionals, in PySCF (8 atoms): 547 s on 8 vCPUs (Intel Xeon).", "ωB97X-D3(BJ) relaxation of a complex, its vibrations, and single points in four functionals, in PySCF, 2 runs (8 atoms): 219 to 237 s each on 8 vCPUs (Intel Xeon).", "CCSD(T) in a triple-zeta basis, and MP2 in that and a quadruple-zeta one, in PySCF (8 atoms): 435 s on 8 vCPUs (AMD EPYC).", "CCSD(T) in a triple-zeta basis, and MP2 in that and a quadruple-zeta one, in PySCF, 4 runs (4 atoms): 7 to 91 s each on 4 vCPUs (AMD EPYC, Intel Xeon)."]}